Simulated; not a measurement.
{"title": "Ordered monolayers of R–SH (R = butyl) on bare Co(0001)", "method": "Plane-wave PAW DFT in VASP 6.6.1, at 0 K with no vibrations. rev-vdW-DF2 relaxed the structures, and r²SCAN+rVV10, optB88-vdW and BEEF-vdW are single points on those. The three vdW-DFs use VASP's recommended PAW datasets at 500 eV, and r²SCAN+rVV10 harder ones at 600 eV. The single points have real-space projectors, a dipole correction and on a metal a finer mesh of k-points than the relaxations. Smearing is Gaussian, of 0.15 eV on a metal and otherwise 0.03, and energies are extrapolated to none. At each density, rigid molecules with extended chains were packed from random starts, the learned potential PET-MAD-S with D3 relaxed and varied the best of those, and DFT relaxed the lowest few. The free molecule is the lowest of up to four conformers, with its chain extended. The face is a ferromagnet, with collinear spins.", "known_errors": "This kind of calculation missed our marks against measured monolayers, each of which was compared at its measured density, or else at the one with the lowest energy per molecule. For 33 layers the change of work function was off by 0.5 to 0.6 eV (69 to 87%, by the functional), mostly too negative, which is about as poor as guessing one value. Only 8 of those were measured from a clean face, and there rev-vdW-DF2 was off by 0.4 eV (56%). The tilts of 22 were off by 23° (109%), mostly too large. The thicknesses of 13 were off by 18%, and the densities of 18 by 19%, both mostly too small. The energies are unchecked. A second, harder search of 55 random layers found a packing over 0.1 eV lower for 3 of them, by up to 0.3 eV (16%). It moved their changes of work function, which depend strongly on the packing, by about 0.14 eV (12%) on average, and by up to 1.6 eV. Finer k-points moved 16 layers' energies by at most 0.02 eV (0.3% on average). The layer is a perfect crystal with at most three molecules in its cell, on a flat face. So small a cell can space the heads unevenly, which overstates a layer's crowding. A real layer has disordered chains, domains and pinholes, and may rebuild the face, as thiolates do on Cu, Ag and Au by binding adatoms. The search started from the stated form of the head, with acidic protons free to move, so another form may be lower. No barrier to forming the layer, or to its falling apart, was calculated. The energies leave out the entropy that a gas loses on binding, and any solvent, so they don't by themselves say which density forms. ", "face": {"name": "bare Co(0001)", "made": "The slab was cut from the bulk crystal, with 4 atomic layers. The lowest 2 are held at the bulk's places. It keeps the lattice constants of r²SCAN+rVV10, and was relaxed again in each layer's own cell."}, "molecule": {"formula": "C₄H₁₀S", "smiles": "SCCCC", "R": "butyl"}, "equation": "R–SH → RS* + ½ H₂", "notation": "* marks what is on the face, and a negative energy is downhill from the clean face and the gas. A tilt is from the face's normal, and the thickness runs from the clean face's highest atom to each molecule's highest, both other than H, and is averaged over the cell's molecules. The change of work function is that of the vacuum level over the face, against that under the slab. The change of moment is the whole cell's spin less the clean slab's, and is uncertain by about 0.2 μB, a third of a thiolate's.", "layers": [{"molecules_per_nm²": 5.44, "area_per_molecule_Å²": 18.4, "molecules_in_the_cell": 2, "k_points": "5×10, and 4×7 in r²SCAN+rVV10", "energy_of_the_equation_per_molecule_eV": {"rev-vdW-DF2": -1.97, "r²SCAN+rVV10": -2.01, "optB88-vdW": -2.04, "BEEF-vdW": -1.43}, "energy_per_area_in_rev-vdW-DF2_eV_per_nm²": -10.7, "change_of_work_function_eV": {"rev-vdW-DF2": -1.67, "r²SCAN+rVV10": -1.69, "optB88-vdW": -1.59, "BEEF-vdW": -1.46}, "change_of_moment_per_molecule_μB": {"rev-vdW-DF2": -0.4, "r²SCAN+rVV10": 0.1, "optB88-vdW": -0.4, "BEEF-vdW": -0.3}, "work_function_of_the_clean_slab_eV": {"rev-vdW-DF2": 5.23, "r²SCAN+rVV10": 5.11, "optB88-vdW": 5.22, "BEEF-vdW": 5.14}, "tilt_of_each_tail_degrees": [23, 22], "thickness_Å": 6.6, "gauche_bonds_within_the_cell's_tails": 0, "each_molecule's_bonds_to_the_face_Å": ["S–Co 2.22, S–Co 2.24, S–Co 2.63", "S–Co 2.20, S–Co 2.23, S–Co 2.55"], "packings_relaxed_with_the_potential": 80, "DFT's_other_packings_above_it_eV_per_molecule": [0.09, 0.19]}, {"molecules_per_nm²": 4.76, "area_per_molecule_Å²": 21.0, "molecules_in_the_cell": 1, "k_points": "10×10, and 7×7 in r²SCAN+rVV10", "energy_of_the_equation_per_molecule_eV": {"rev-vdW-DF2": -1.97, "r²SCAN+rVV10": -1.95, "optB88-vdW": -2.03, "BEEF-vdW": -1.42}, "energy_per_area_in_rev-vdW-DF2_eV_per_nm²": -9.4, "change_of_work_function_eV": {"rev-vdW-DF2": -1.9, "r²SCAN+rVV10": -1.97, "optB88-vdW": -1.84, "BEEF-vdW": -1.71}, "change_of_moment_per_molecule_μB": {"rev-vdW-DF2": -0.6, "r²SCAN+rVV10": 0.0, "optB88-vdW": -0.7, "BEEF-vdW": -0.5}, "work_function_of_the_clean_slab_eV": {"rev-vdW-DF2": 5.22, "r²SCAN+rVV10": 5.1, "optB88-vdW": 5.23, "BEEF-vdW": 5.13}, "tilt_of_each_tail_degrees": [43], "thickness_Å": 5.9, "gauche_bonds_within_the_cell's_tails": 0, "each_molecule's_bonds_to_the_face_Å": ["S–Co 2.19, S–Co 2.20, S–Co 2.39"], "packings_relaxed_with_the_potential": 54, "DFT's_other_packings_above_it_eV_per_molecule": [0.03, 0.03]}, {"molecules_per_nm²": 3.81, "area_per_molecule_Å²": 26.3, "molecules_in_the_cell": 1, "k_points": "7×10, and 5×7 in r²SCAN+rVV10", "energy_of_the_equation_per_molecule_eV": {"rev-vdW-DF2": -1.99, "r²SCAN+rVV10": -1.99, "optB88-vdW": -2.02, "BEEF-vdW": -1.43}, "energy_per_area_in_rev-vdW-DF2_eV_per_nm²": -7.6, "change_of_work_function_eV": {"rev-vdW-DF2": -1.9, "r²SCAN+rVV10": -2.0, "optB88-vdW": -1.84, "BEEF-vdW": -1.71}, "change_of_moment_per_molecule_μB": {"rev-vdW-DF2": -0.6, "r²SCAN+rVV10": 0.1, "optB88-vdW": -0.6, "BEEF-vdW": -0.5}, "work_function_of_the_clean_slab_eV": {"rev-vdW-DF2": 5.23, "r²SCAN+rVV10": 5.12, "optB88-vdW": 5.23, "BEEF-vdW": 5.13}, "tilt_of_each_tail_degrees": [59], "thickness_Å": 5.1, "gauche_bonds_within_the_cell's_tails": 0, "each_molecule's_bonds_to_the_face_Å": ["S–Co 2.19, S–Co 2.23, S–Co 2.25"], "packings_relaxed_with_the_potential": 54, "DFT's_other_packings_above_it_eV_per_molecule": [0.01, 0.01]}], "between_the_densities": {"molecules_per_nm²_with_the_lowest_energy_per_molecule": {"rev-vdW-DF2": 3.81, "r²SCAN+rVV10": 5.44, "optB88-vdW": 5.44, "BEEF-vdW": 5.44}, "one_density_is_within_0.05_eV_of_the_lowest_in_every_method": true, "energy_of_each_added_molecule_eV": {"from 3.81 to 4.76 per nm²": {"rev-vdW-DF2": -1.9, "r²SCAN+rVV10": -1.8, "optB88-vdW": -2.1, "BEEF-vdW": -1.4}, "from 4.76 to 5.44 per nm²": {"rev-vdW-DF2": -2.0, "r²SCAN+rVV10": -2.4, "optB88-vdW": -2.1, "BEEF-vdW": -1.5}}, "note": "An added molecule's energy is a small difference between two layers, which magnifies their errors several times."}, "structure_of_one_layer": {"molecules_per_nm²": 4.76, "cell_Å": [[2.463, 4.267, 0.0], [-4.927, 0.0, 0.0], [0.0, 0.0, 30.0]], "atoms_Å": ["Co -2.46 1.42 1.00 held", "Co -1.23 0.71 3.00 held", "Co -2.46 1.42 5.02", "Co -1.24 0.73 7.00", "Co 0.00 1.42 1.00 held", "Co -3.69 0.71 3.00 held", "Co -0.00 1.41 5.03", "Co -3.67 0.72 6.96", "Co -1.23 3.56 1.00 held", "Co 0.00 2.84 3.00 held", "Co -1.24 3.55 5.03", "Co -0.00 2.84 6.93", "Co 1.23 3.56 1.00 held", "Co -2.46 2.84 3.00 held", "Co 1.24 3.56 5.04", "Co -2.47 2.82 7.01", "S -0.14 -0.09 8.73", "C -1.20 -0.50 10.21", "C -0.73 -1.77 10.90", "C -1.47 -1.99 12.23", "C -1.07 -3.29 12.92", "H -2.24 -0.57 9.85", "H -1.11 0.38 10.87", "H -0.90 -2.63 10.23", "H 0.36 -1.72 11.08", "H -1.26 -1.13 12.90", "H -2.56 -1.98 12.05", "H -1.29 -4.16 12.29", "H -1.61 -3.42 13.88", "H 0.01 -3.31 13.15"]}, "run_times": ["rev-vdW-DF2 relaxation of a molecule in VASP, with the learned potential PET-MAD-S choosing the steps, 2 runs (15 atoms): 190 to 277 s each on 32 vCPUs (AMD EPYC).", "single points of a molecule in VASP, in rev-vdW-DF2, optB88-vdW, BEEF-vdW (15 atoms): 207 s on 32 vCPUs (Intel Xeon).", "single points of a molecule in VASP, in r²SCAN+rVV10 (15 atoms): 176 s on 32 vCPUs (Intel Xeon).", "rev-vdW-DF2 relaxation of a molecule in VASP, with the learned potential PET-MAD-S choosing the steps (2 atoms): 160 s on 8 vCPUs (AMD EPYC).", "single points of a molecule in VASP, in rev-vdW-DF2, optB88-vdW, BEEF-vdW (2 atoms): 206 s on 8 vCPUs (AMD EPYC).", "single points of a molecule in VASP, in r²SCAN+rVV10 (2 atoms): 183 s on 8 vCPUs (AMD EPYC).", "search over packings with the learned potential PET-MAD-S and D3 (56 atoms): 231 s on 32 vCPUs (AMD EPYC).", "rev-vdW-DF2 relaxation in VASP, with the learned potential PET-MAD-S choosing the steps, 4 runs (56 atoms): 1,936 to 33,844 s each on 32 vCPUs (AMD EPYC).", "rev-vdW-DF2 relaxation in VASP, with the learned potential PET-MAD-S choosing the steps, 13 runs (16 to 34 atoms): 1,344 to 12,892 s each on 16 vCPUs (AMD EPYC).", "single points in VASP, in rev-vdW-DF2, optB88-vdW, BEEF-vdW, with spin, 8 runs (16 to 56 atoms): 1,164 to 4,056 s each on 32 vCPUs (AMD EPYC, Intel Xeon).", "single points in VASP, in r²SCAN+rVV10, with spin, 6 runs (16 to 56 atoms): 3,570 to 9,296 s each on 32 vCPUs (AMD EPYC, Intel Xeon).", "search over packings with the learned potential PET-MAD-S and D3, 2 runs (30 to 34 atoms): 120 to 144 s each on 16 vCPUs (Intel Xeon)."]}